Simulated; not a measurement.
{"series": "Single impacts of Ar at 50 eV on amorphous SiO₂, along the normal, aimed at a point 0.1 Å from the highest atom of the first element in the host's formula", "what_changes": "the surface's ending or coverage, and with it the atoms at the aim", "about": "These values are gathered from the members' own records, and the series may have further members that aren't given here. A pair of members is compared in the methods that have both. The methods disagree on it if two put it in opposite orders, each by more than any stated margin, and it's otherwise too close to tell if one is within that margin. Signs are counted likewise. A percentage is null where the mean size is within the margin. Agreement between methods doesn't show that they're right.", "quantities": [{"quantity": "the share of its energy that the projectile takes away, in %", "methods_and_checks": ["Each value is from one trajectory of a neutral atom into a slab at rest, by Born–Oppenheimer dynamics in VASP in the functional that is named. It hasn't been checked against measurements. The periodic cells are small, which can change what leaves and the damage. Such cells were tested against much larger ones with Ar, on a learned potential. Where either cell lost an atom off its top, both lost as many in about 70%. The counts of broken bonds differed by 28% of their mean. Bonds are judged by distance."], "members": [{"member": "a rearranged form of amorphous SiO₂ with F", "note": "In r²SCAN: The Ar is reflected, and keeps 5.66 eV (11.3% of its energy). Nothing else leaves within 311 fs. Once relaxed, atoms of the slab that have moved by over 1 Å: 1 Si, 3 O and 3 F (the deepest began 2.0 Å beneath the host's top). The furthest move is 8.97 Å. Bonds between its remaining atoms that are broken: 1 Si–F. New ones: 1 Si–O and 1 Si–F (1.69 to 1.73 Å).", "r²SCAN": 11.3}, {"member": "amorphous SiO₂ with 1.4 free OH per nm²", "note": "In r²SCAN: The Ar is reflected, and keeps 3.46 eV (6.9% of its energy). Nothing else leaves within 370 fs. Once relaxed, atoms of the slab that have moved by over 1 Å: 2 Si, 7 O and 3 H (the deepest began 3.4 Å beneath the host's top), of which 1 took a like atom's place. The furthest move is 5.16 Å. Bonds between its remaining atoms that are broken: 3 Si–O and 1 O–H. New ones: 3 Si–O and 1 O–H (0.97 to 1.83 Å). Its own record lists a doubt.", "r²SCAN": 6.9}, {"member": "amorphous SiO₂ with 2.1 OSiMe₃ and 2.1 OH per nm²", "note": "In r²SCAN: The Ar is reflected, and keeps 1.37 eV (2.7% of its energy). Nothing else leaves within 349 fs. Once relaxed, atoms of the slab that have moved by over 1 Å: 4 Si, 7 C, 1 O and 23 H (the deepest began 4.8 Å beneath the host's top), of which 4 took a like atom's place (4 with no change of bonds, as when a group turns). The furthest move is 3.91 Å. Bonds between its remaining atoms that are broken: 4 Si–O, 2 Si–C and 1 O–H. New ones: 3 Si–O, 1 Si–C, 1 C–O and 1 O–H (0.99 to 1.84 Å). Its own record lists a doubt.", "r²SCAN": 2.7}, {"member": "amorphous SiO₂ with 4.1 Si–CH₃ per nm²", "note": "In r²SCAN: The Ar is reflected, and keeps 2.88 eV (5.8% of its energy). Knocked off the top: CH₃. The impact reaches the slab's back, so the slab wasn't relaxed. Its own record lists a doubt.", "r²SCAN": 5.8}]}, {"quantity": "the projectile's greatest depth beneath the top layer of Si atoms, in Å", "methods_and_checks": ["Each value is from one trajectory of a neutral atom into a slab at rest, by Born–Oppenheimer dynamics in VASP in the functional that is named. It hasn't been checked against measurements. That layer's height is the one above which the slab at rest has about one such atom per 30 Å²."], "members": [{"member": "a rearranged form of amorphous SiO₂ with F", "note": "Its highest Si, which is bonded to 3 O and 1 F, lies 1.1 Å above that layer, and its highest atom of any kind 2.3 Å.", "r²SCAN": -2.15}, {"member": "amorphous SiO₂ with 1.4 free OH per nm²", "note": "Its highest Si, which is bonded to 4 O, lies 0.7 Å above that layer, and its highest atom of any kind 1.8 Å. Its own record lists a doubt.", "r²SCAN": -1.78}, {"member": "amorphous SiO₂ with 2.1 OSiMe₃ and 2.1 OH per nm²", "note": "Its highest Si, which is bonded to 3 C and 1 O, lies 2.6 Å above that layer, and its highest atom of any kind 4.7 Å. Its own record lists a doubt.", "r²SCAN": -3.62}, {"member": "amorphous SiO₂ with 4.1 Si–CH₃ per nm²", "note": "Its highest Si, which is bonded to 1 C and 3 O, lies 0.6 Å above that layer, and its highest atom of any kind 2.8 Å. Its own record lists a doubt.", "r²SCAN": -1.61}]}, {"quantity": "the greatest kinetic energy of any of the slab's atoms, in eV", "methods_and_checks": ["Each value is from one trajectory of a neutral atom into a slab at rest, by Born–Oppenheimer dynamics in VASP in the functional that is named. It hasn't been checked against measurements."], "members": [{"member": "a rearranged form of amorphous SiO₂ with F", "r²SCAN": 18.92}, {"member": "amorphous SiO₂ with 1.4 free OH per nm²", "note": "Its own record lists a doubt.", "r²SCAN": 13.67}, {"member": "amorphous SiO₂ with 2.1 OSiMe₃ and 2.1 OH per nm²", "note": "Its own record lists a doubt.", "r²SCAN": 15.98}, {"member": "amorphous SiO₂ with 4.1 Si–CH₃ per nm²", "note": "Its own record lists a doubt.", "r²SCAN": 13.25}]}, {"quantity": "the potential energy at the step with the greatest force on the projectile, in eV", "methods_and_checks": ["Single points in VASP on structures from one r²SCAN trajectory for each member, counted from the slab at rest and the projectile far away. All the methods share those structures, and what an impact leaves is partly chance, so their agreement doesn't make a jump between members a trend. No such energy has been checked against a measurement."], "members": [{"member": "a rearranged form of amorphous SiO₂ with F", "r²SCAN": 15.69, "r²SCAN+rVV10": 15.58, "PBEsol": 15.01, "RPBE": 16.12}, {"member": "amorphous SiO₂ with 1.4 free OH per nm²", "note": "Its own record lists a doubt.", "r²SCAN": 24.08, "r²SCAN+rVV10": 23.96, "PBEsol": 23.24, "RPBE": 24.65}, {"member": "amorphous SiO₂ with 2.1 OSiMe₃ and 2.1 OH per nm²", "note": "Its own record lists a doubt.", "r²SCAN": 26.32, "r²SCAN+rVV10": 26.18, "PBEsol": 25.46, "RPBE": 26.92}, {"member": "amorphous SiO₂ with 4.1 Si–CH₃ per nm²", "note": "Its own record lists a doubt.", "r²SCAN": 24.24, "r²SCAN+rVV10": 24.09, "PBEsol": 23.42, "RPBE": 24.93}], "agreement": {"margin": 0.2, "all methods": {"on_each_member's_sign": {"agree": 4, "disagree": 0}, "on_each_pair's_order": {"agree": 5, "disagree": 0, "too_close_to_tell": 1}}, "r²SCAN+rVV10 against r²SCAN": {"on_each_member's_sign": {"agree": 4, "disagree": 0}, "on_each_pair's_order": {"agree": 5, "disagree": 0, "too_close_to_tell": 1}, "mean_difference": -0.13, "mean_absolute_difference_as_percent_of_the_mean_size": 0.6, "mean_absolute_difference_in_changes_between_members_as_percent_of_their_mean_size": 0.4}, "PBEsol against r²SCAN": {"on_each_member's_sign": {"agree": 4, "disagree": 0}, "on_each_pair's_order": {"agree": 5, "disagree": 0, "too_close_to_tell": 1}, "mean_difference": -0.8, "mean_absolute_difference_as_percent_of_the_mean_size": 3.5, "mean_absolute_difference_in_changes_between_members_as_percent_of_their_mean_size": 1.7}, "RPBE against r²SCAN": {"on_each_member's_sign": {"agree": 4, "disagree": 0}, "on_each_pair's_order": {"agree": 5, "disagree": 0, "too_close_to_tell": 1}, "mean_difference": 0.573, "mean_absolute_difference_as_percent_of_the_mean_size": 2.5, "mean_absolute_difference_in_changes_between_members_as_percent_of_their_mean_size": 2.5}}}, {"quantity": "the lasting energy of the relaxed slab and of all that left it, in eV", "methods_and_checks": ["Single points in VASP on structures from one r²SCAN trajectory for each member, counted from the slab at rest and the projectile far away. All the methods share those structures, and what an impact leaves is partly chance, so their agreement doesn't make a jump between members a trend. No such energy has been checked against a measurement. The periodic cells are small, which can change what leaves and the damage. Such cells were tested against much larger ones with Ar, on a learned potential. Where either cell lost an atom off its top, both lost as many in about 70%. The counts of broken bonds differed by 28% of their mean. Bonds are judged by distance."], "members": [{"member": "a rearranged form of amorphous SiO₂ with F", "r²SCAN": 6.25, "r²SCAN+rVV10": 6.05, "PBEsol": 5.8, "RPBE": 6.63}, {"member": "amorphous SiO₂ with 1.4 free OH per nm²", "note": "Its own record lists a doubt.", "r²SCAN": 4.9, "r²SCAN+rVV10": 4.8, "PBEsol": 4.7, "RPBE": 5.06}, {"member": "amorphous SiO₂ with 2.1 OSiMe₃ and 2.1 OH per nm²", "note": "Its own record lists a doubt.", "r²SCAN": 4.02, "r²SCAN+rVV10": 3.86, "PBEsol": 3.81, "RPBE": 4.16}, {"member": "amorphous SiO₂ with 4.1 Si–CH₃ per nm²", "note": "The impact reaches the slab's back, so the slab wasn't relaxed. Its own record lists a doubt."}], "agreement": {"margin": 0.3, "all methods": {"on_each_member's_sign": {"agree": 3, "disagree": 0}, "on_each_pair's_order": {"agree": 3, "disagree": 0}}, "r²SCAN+rVV10 against r²SCAN": {"on_each_member's_sign": {"agree": 3, "disagree": 0}, "on_each_pair's_order": {"agree": 3, "disagree": 0}, "mean_difference": -0.153, "mean_absolute_difference_as_percent_of_the_mean_size": 3.0, "mean_absolute_difference_in_changes_between_members_as_percent_of_their_mean_size": 4.5}, "PBEsol against r²SCAN": {"on_each_member's_sign": {"agree": 3, "disagree": 0}, "on_each_pair's_order": {"agree": 3, "disagree": 0}, "mean_difference": -0.287, "mean_absolute_difference_as_percent_of_the_mean_size": 5.7, "mean_absolute_difference_in_changes_between_members_as_percent_of_their_mean_size": 11.2}, "RPBE against r²SCAN": {"on_each_member's_sign": {"agree": 3, "disagree": 0}, "on_each_pair's_order": {"agree": 3, "disagree": 0}, "mean_difference": 0.227, "mean_absolute_difference_as_percent_of_the_mean_size": 4.5, "mean_absolute_difference_in_changes_between_members_as_percent_of_their_mean_size": 10.8}}}]}